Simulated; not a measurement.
{"title": "Diffusion of Fe through orthorhombic MoN, as an interstitial", "series": ["Fe in conducting nitrides, between the sites", "Guests in orthorhombic MoN, between the sites"], "method": "Plane-wave PAW DFT in our DFT code, in a neutral periodic cell of the ideal crystal, of fixed size, at 0 K, with no zero-point energy or spin–orbit coupling. The learned potentials PET-MAD-S 1.6 and PET-OMat-S 1.0 proposed starting structures, and give none of the values. r²SCAN relaxed them with quicker settings: a 2×2×2 k-mesh, a smearing of 0.2 eV, coarser grids, larger cores for a host's late metals, and plane waves that fade out around 390 eV. r²SCAN's energies are single points at those structures, on a 7×7×6 mesh (interpolated from a coarser one) with that cutoff at 510 eV and a search for lower electronic and magnetic states, and are extrapolated from a smearing of 0.1 eV to none. PBEsol, RPBE and optB86b-vdW gave single points on the coarse mesh, with spin only where r²SCAN has moments and with those structures stretched to each one's own lattice, and take r²SCAN's correction for the mesh. As a second code, VASP repeated r²SCAN's single points on the coarse mesh, at 600 eV and with its own PAW datasets, and takes the same correction. It's left out where its run seems to have lost the guest's moment, or didn't converge.", "search": "As the barrier was high, each potential led a search of its own. In the one that is kept, the potential found 10 forms and tried 69 paths between them. Over both, r²SCAN made 27 relaxations, screened the saddles that could matter by single points, and made 19 climbing-image elastic bands, from bent starts. No saddle's vibrations were calculated. The search lets the guest push out a host atom that stays near, but adds no other defect to the ideal crystal. This is diffusion through the perfect lattice, while in a real film grain boundaries are often much faster.", "definitions": "The migration barrier is the highest saddle of the lowest path found on which the guest can travel without end, over the defect's lowest form. The highest saddle over the guest's own element is the solution energy plus the barrier. The guest comes from body-centred cubic Fe, whose atoms' moments, in μB, are 2.6 in r²SCAN, 2.1 in PBEsol, 2.2 in RPBE and 2.1 in optB86b-vdW. A relaxation volume is by how much the defect would swell the crystal at a fixed shape (which the bulk modulus also assumes), and directions are on the conventional cell's three axes.", "known_errors": "Interstitials' barriers in compounds haven't been checked against measurements. In tests, a final mesh 1.6 times as dense moved 9 barriers by 0.01 eV on average (0.4% of their size, and 0.03 eV at most), and 21 vacancies' formation energies by 0.03 eV on average (1.4% of their size, and 0.13 eV at most). Cells of twice the size moved 14 barriers by 0.09 eV on average (3.0% of their size, and 0.39 eV at most), and 12 vacancies' formation energies by 0.07 eV on average (2.3% of their size, and 0.29 eV at most). VASP in our DFT code's place moved 7 barriers by 0.01 eV on average (0.3% of their size, and 0.02 eV at most), and 4 vacancies' formation energies by 0.01 eV on average (0.3% of their size, and 0.02 eV at most). The search can miss a lower path or form. Of 53 routes that a test searched again, twice as hard and with other potentials, 4 ended with a saddle or a resting form over 0.1 eV lower, and 2 with one that much higher, by up to 23% of the barrier. ", "doubts": ["Some of these results are doubtful; see the notes after them."], "host": {"name": "orthorhombic MoN", "structure": "MnP type, a distortion of the NiAs stacking, as a model of the hexagonal δ phase, which is unstable at 0 K in r²SCAN", "space_group": "Pnma (62)", "r²SCAN lattice constants, Å": [5.619, 2.854, 5.016], "r²SCAN bulk modulus, GPa": 355, "supercell": "96 sites, at least 10.24 Å from their images", "formation energy, eV per atom": {"r²SCAN": -0.51, "PBEsol": -0.61, "RPBE": -0.22, "optB86b-vdW": -0.59, "r²SCAN in VASP": -0.52}, "r²SCAN mean Bader charges, e": {"Mo": 1.48, "N": -1.48}, "r²SCAN chemical potentials, in eV from the pure elements'": {"Mo-rich": {"Mo": 0.0, "N": -1.03}, "N-rich": {"Mo": -1.03, "N": 0.0}}}, "values": {"migration barrier, eV": {"r²SCAN": 3.59, "PBEsol": 4.17, "RPBE": 3.56, "optB86b-vdW": 3.85}, "solution energy, eV": {"r²SCAN": 4.36, "PBEsol": 3.08, "RPBE": 3.45, "optB86b-vdW": 3.27, "r²SCAN in VASP": 4.34}, "highest saddle over the guest's own element, eV": {"r²SCAN": 7.95, "PBEsol": 7.26, "RPBE": 7.0, "optB86b-vdW": 7.12}, "directions": "That barrier is for travel along [0 1 0] or any equivalent.", "migration barrier in all three dimensions (an upper bound), eV": {"r²SCAN": 3.61, "PBEsol": 4.71, "RPBE": 3.93, "optB86b-vdW": 4.3, "r²SCAN in VASP": 3.64}, "agreement": "r²SCAN, PBEsol, RPBE and optB86b-vdW put the migration barrier from 3.56 to 4.17 eV, a spread of 17% of r²SCAN's value."}, "rates": {"about": "Each is log₁₀ of a rate in s⁻¹, as ν exp(−E/kT) with that functional's energy. ν is 5.4 THz, the frequency in a sine-shaped well of the limiting hop's r²SCAN height, length and mass. That leaves out the entropy and the number of equivalent hops, which can add two or more decades, and an error of 0.1 eV is 0.75 decades at 400 °C.", "one interstitial's passages over the highest saddle": {"100 °C": {"r²SCAN": -35.8, "PBEsol": -43.6, "RPBE": -35.3, "optB86b-vdW": -39.2}, "400 °C": {"r²SCAN": -14.2, "PBEsol": -18.5, "RPBE": -13.9, "optB86b-vdW": -16.1}, "800 °C": {"r²SCAN": -4.1, "PBEsol": -6.9, "RPBE": -4.0, "optB86b-vdW": -5.3}}}, "the lowest form, in r²SCAN": {"form": "The guest lies off the sites, 1.65 Å from the nearest.", "guest's nearest atoms' distances, Å": {"N": [1.79, 1.8, 1.81]}, "guest's Bader charge, e": 0.42, "guest's Bader volume, Å³": 7.6, "guest's moment, μB": 0.0, "relaxation volume, Å³": 11.6, "atoms around the guest (x y z from it, Å)": "N 0.09 1.56 -0.89; N 0.07 -1.56 -0.90; N -0.15 -0.01 1.80; Mo -1.52 0.00 -1.80; Mo -1.50 -1.61 0.86; Mo -1.53 1.60 0.86; Mo 1.49 -1.59 0.97; Mo 1.51 1.58 0.96; Mo 1.49 -0.01 -1.91; N 2.73 0.00 -0.02; N -2.91 0.00 -0.04; N -0.09 2.83 1.71; N -0.09 -2.88 1.71; N -0.03 -0.01 -3.40"}, "the highest saddle, in r²SCAN": {"on a hop in which": "the guest moves 3.25 Å", "guest's nearest atoms' distances, Å": {"N": [1.82, 1.85], "Mo": [1.97, 2.2]}, "guest's Bader charge, e": 0.53, "guest's Bader volume, Å³": 8.4, "guest's moment, μB": 1.21, "relaxation volume, Å³": 17.5, "guest's moment in the other methods, μB": {"PBEsol": 0.17, "RPBE": 0.7, "optB86b-vdW": 0.32}, "atoms around the guest (x y z from it, Å)": "N 1.63 0.80 0.11; N -1.42 -0.68 -0.96; Mo 0.04 -1.06 1.66; Mo 0.17 0.90 -2.00; N -1.38 0.76 1.89; Mo 0.11 2.25 1.09; N 1.41 -2.14 0.13; N -1.18 2.18 -0.72; Mo 0.13 -2.16 -1.70; Mo -2.72 -0.61 0.76; N 1.58 -0.66 -2.43; Mo 2.92 -0.75 0.82; Mo -2.71 0.86 -1.47; N -1.60 -2.18 1.75; N 1.72 -0.70 2.74; Mo 3.00 0.70 -1.43"}, "path": {"about": "Energies here are r²SCAN's with the quicker settings, over form A, which is the lowest with the final ones. These hops can be repeated without end, and each round advances the guest by 1.43 Å along [0 1 0] on average.", "forms": {"A": {"energy, eV": 0.0, "form": "The guest lies off the sites, 1.65 Å from the nearest."}}, "hops": [{"from": "A", "to": "A", "in which": "the guest moves 3.25 Å", "top, eV": 3.5}]}, "notes_on_the_results": {"doubts": ["With the quicker settings the perfect supercell distorts by itself, and gains 0.07 eV. Its defects may distort it differently, so their energies are uncertain by about that much."]}, "run_times": ["r²SCAN relaxation of the perfect supercell, in our DFT code (96 atoms): 48 s on 16 vCPUs (AMD EPYC).", "r²SCAN single points at the full cutoff, on the fine mesh with a search for lower electronic states, and on the coarse mesh, in our DFT code (96 atoms): 607 s on 16 vCPUs (AMD EPYC).", "single points in PBEsol, RPBE, optB86b-vdW, in our DFT code (96 atoms): 63 s on 8 vCPUs (AMD EPYC).", "relaxations of a reference crystal or molecule in each functional, in our DFT code, 8 runs (1 to 8 atoms): 6 to 66 s each on 8 vCPUs (AMD EPYC).", "a search for forms and paths with the learned potential PET-OMat-S 1.0, which only proposes structures (97 atoms): 1,088 s on 8 vCPUs (Intel Xeon).", "a stretch of the search for the lowest path, which is many r²SCAN relaxations and elastic bands, in our DFT code, 2 runs (97 atoms): 634 to 775 s each on one H100.", "a search for forms and paths with the learned potential PET-MAD-S 1.6, which only proposes structures (97 atoms): 1,254 s on 8 vCPUs (AMD EPYC).", "r²SCAN single points at the full cutoff, on the fine mesh with a search for lower electronic states, and on the coarse mesh, in our DFT code, 3 runs (97 atoms): 22 to 26 s each on one H100.", "single points in PBEsol, RPBE, optB86b-vdW, in our DFT code (97 atoms): 37 s on one H100."]}